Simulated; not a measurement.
{"series": "Adsorption of the compounds MCl4 on hydroxylated β-Ga₂O₃(010), with 5.8 terminal OH and 5.8 bridging OH per nm², beyond DFT", "what_changes": "the central atom M", "about": "These values are gathered from the members' own records, and the series may have further members that aren't given here. A pair of members is compared in the methods that have both. The methods disagree on it if two put it in opposite orders, each by more than any stated margin, and it's otherwise too close to tell if one is within that margin. Signs are counted likewise. A percentage is null where the mean size is within the margin. Agreement between methods doesn't show that they're right.", "quantities": [{"quantity": "adsorption energy, in eV", "methods_and_checks": ["Plane-wave PAW DFT, with one adsorbate in a periodic slab's cell. A learned potential proposed the poses, r²SCAN+rVV10 relaxed the best, and the other functionals took its lowest structure, which they relaxed again on metals and left as it was elsewhere, so another form may be lower in them. Each value is for the lowest structure found in which the adsorbate stays whole, counted from the clean slab and the free adsorbate, and is negative for binding. A member that reacted in every start, or in effect in its lowest structure, is missing. Reactions weren't searched for and no barrier was calculated, so a member with no remark on a lower product may be only metastable too. Members can also differ in their cell, as each one's coverage shows, and unlike surfaces in their slab's thickness and in how fully they're ended. The methods beyond DFT are single points on r²SCAN+rVV10's structures. The RPA takes the whole slab and PBEsol's orbitals, and rSE adds renormalised single excitations. A CCSD(T)-corrected value is RPA+rSE's on the slab, or failing that r²SCAN+rVV10's, plus CCSD(T)'s difference from it on a capped cluster."], "members": [{"member": "SiCl4", "note": "0.7 per nm²; Si bonded to the surface's O at 1.75 Å, hydrogen-bonded, with 2 O–H bonds of the slab opened; counted from a metastable form of the clean slab; the search also met a lower product of a reaction, at -2.00 eV in r²SCAN+rVV10; in r²SCAN+rVV10 its class is unchecked against measurements; in RPA+rSE its class is unchecked against measurements", "RPA+rSE": -1.09, "RPA": -0.7, "r²SCAN+rVV10": -1.2, "rev-vdW-DF2": -0.85, "RPBE-D3": -0.45, "HSE06-D3": -1.32, "ωB97M-V": -1.22}, {"member": "TiCl4", "note": "0.7 per nm²; Ti bonded to the surface's O at 2.08 Å, hydrogen-bonded; counted from a metastable form of the clean slab; in r²SCAN+rVV10 its class is unchecked against measurements; in RPA+rSE its class is unchecked against measurements", "RPA+rSE": -1.99, "RPA": -1.54, "r²SCAN+rVV10": -1.85, "rev-vdW-DF2": -1.52, "RPBE-D3": -1.47, "HSE06-D3": -1.96, "ωB97M-V": -1.87}, {"member": "HfCl4", "note": "0.7 per nm²; Hf bonded to the surface's O at 2.18 Å, hydrogen-bonded; counted from a metastable form of the clean slab; in r²SCAN+rVV10 its class is unchecked against measurements; in RPA+rSE its class is unchecked against measurements", "RPA+rSE": -2.51, "RPA": -2.28, "r²SCAN+rVV10": -2.52, "rev-vdW-DF2": -2.13, "RPBE-D3": -1.99, "HSE06-D3": -2.64, "ωB97M-V": -2.63}], "agreement": {"margin": 0.05, "all methods": {"on_each_member's_sign": {"agree": 3, "disagree": 0}, "on_each_pair's_order": {"agree": 3, "disagree": 0}}, "RPA against RPA+rSE": {"on_each_member's_sign": {"agree": 3, "disagree": 0}, "on_each_pair's_order": {"agree": 3, "disagree": 0}, "mean_difference": 0.357, "mean_absolute_difference_as_percent_of_the_mean_size": 19.1, "mean_absolute_difference_in_changes_between_members_as_percent_of_their_mean_size": 15.5}, "r²SCAN+rVV10 against RPA+rSE": {"on_each_member's_sign": {"agree": 3, "disagree": 0}, "on_each_pair's_order": {"agree": 3, "disagree": 0}, "mean_difference": 0.00667, "mean_absolute_difference_as_percent_of_the_mean_size": 4.7, "mean_absolute_difference_in_changes_between_members_as_percent_of_their_mean_size": 17.6}, "rev-vdW-DF2 against RPA+rSE": {"on_each_member's_sign": {"agree": 3, "disagree": 0}, "on_each_pair's_order": {"agree": 3, "disagree": 0}, "mean_difference": 0.363, "mean_absolute_difference_as_percent_of_the_mean_size": 19.5, "mean_absolute_difference_in_changes_between_members_as_percent_of_their_mean_size": 16.2}, "RPBE-D3 against RPA+rSE": {"on_each_member's_sign": {"agree": 3, "disagree": 0}, "on_each_pair's_order": {"agree": 3, "disagree": 0}, "mean_difference": 0.56, "mean_absolute_difference_as_percent_of_the_mean_size": 30.1, "mean_absolute_difference_in_changes_between_members_as_percent_of_their_mean_size": 8.5}, "HSE06-D3 against RPA+rSE": {"on_each_member's_sign": {"agree": 3, "disagree": 0}, "on_each_pair's_order": {"agree": 3, "disagree": 0}, "mean_difference": -0.11, "mean_absolute_difference_as_percent_of_the_mean_size": 7.0, "mean_absolute_difference_in_changes_between_members_as_percent_of_their_mean_size": 18.3}, "ωB97M-V against RPA+rSE": {"on_each_member's_sign": {"agree": 3, "disagree": 0}, "on_each_pair's_order": {"agree": 3, "disagree": 0}, "mean_difference": -0.0433, "mean_absolute_difference_as_percent_of_the_mean_size": 6.6, "mean_absolute_difference_in_changes_between_members_as_percent_of_their_mean_size": 17.6}}}]}